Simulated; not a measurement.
{"reaction": "RuO4 + Si(OH)(OSiH3)3 → RuO3(OSi(OSiH3)3)(OH)", "site": "Si(OH)(OSiH3)3 stands for a lone silanol. The surface is silica.", "what": "Addition across Ru=O. It breaks H–O, and makes Ru–O and H–O.", "about": "In area-selective deposition, unwanted growth often starts at a few sites or flaws of the surface that should stay bare. This is one first reaction at such a site, of a precursor, a fragment of one, an inhibitor, a co-reactant or a by-product. The second reactant is a small molecule that stands for one site of a surface, and its other groups only cap the bonds that would go on into the solid. It's free in the gas, so it lacks the solid's stiffness, crowding and neighbouring sites, and a cap that bends round and binds can set a value or a trend. Each molecule is taken as a monomer, though some dimerise, as many of Al's do. The entropies and rates are those of two free molecules, so they don't give a chance of sticking to a surface. The reaction was listed by rule, so the same pair may react faster in another way, and its molecules may never have been made. A complex may be held by a cap, and needn't be the lowest. Formulas show which atoms were joined at the start, and no multiple bonds.", "method": {"program": "PySCF 2.15.1, in Gaussian basis sets with density fitting. Elements beyond Kr have scalar-relativistic core potentials, and lighter ones no relativity.", "search": "The learned potential OrbMol-v2 searched each molecule's shapes, conformers and spins. It sought the path from random guesses with the bonds half made, and by drawing the free molecules together, and followed each saddle down on both sides. Isomers of one complex are taken to interconvert freely.", "structures": "The lowest few forms of each molecule and the lowest path's saddles were relaxed in ωB97X-D3(BJ), in def2-TZVP with def2-SVP on C and H. So were that path's intermediates, and the reactants' complex and the deepest one where the potential binds them by over 34 kJ/mol, in one whole spin. That functional also gave the harmonic vibrations (by finite differences), the dipoles, the Mayer bond orders and the Hirshfeld charges, whose free atoms are spherical, spin-restricted Hartree–Fock ones.", "energies": "Single points on those structures in def2-TZVPD, with no counterpoise correction. ωB97M-V is the main method, and each molecule has the spin that is lowest in it. Open shells are unrestricted, and so is a singlet saddle, pair's complex or molecule with a partly filled d shell, where ωB97X-D3(BJ) finds that lower. Those states were tested for stability only in that functional, from which the others start. The d⁰ molecules of Cr, Ru and Os were tested too, unless a doubt says otherwise, but are taken as open shells only where all four functionals prefer that by 8 kJ/mol or more, since exact exchange favours it. Other singlet molecules are restricted and untested. r²SCAN has no exact exchange, and usually puts barriers too low. Spin–orbit coupling is left out, but for the levels of free O, OH and halogen atoms, which are from separate first-order PBE0 runs in our DFT code.", "thermal_terms": "Ideal gases at 1 bar, of rigid rotors with unscaled harmonic vibrations, each in one conformer. The entropy of modes under about 100 cm⁻¹ is damped by Grimme's formula. All the methods share these terms.", "rates": "Transition-state theory from the free reactants over each saddle, with Eckart's tunnelling. That is in series with their meeting, as hard spheres 5 Å across, and with the products' parting, by detailed balance with such a meeting (or for a single product, with its falling apart at kT/h). They're forward rates, in the limit of high pressure, with any complex in a steady state. An error of 10 kJ/mol changes one eightfold at 300 °C. The shared entropies' error can be tenfold too, and isn't in the spread."}, "known_errors": ["Against measurements on small molecules, ωB97M-V missed three of our five marks. Its reaction enthalpies are off by 7 kJ/mol on average (8%) in 27 cases with no transition metal, which passed, and by 20 (24%) in 14 with one, which missed. Its 16 rates of abstraction are off threefold on average, which passed. Its 12 other rates are off twentyfold, and their changes between like cases by 106%, which missed. The worst are its only two of transition metals: Ti(NMe2)4 with NH3 is ten million times too slow, for no known reason, and Fe(CO)4 with H2, which changes spin, 20,000 times too fast. Its 20 activation energies are off by 7 kJ/mol (42%), which missed. In that order CCSD(T), which lacks that Ti case, is off by 6%, 16%, elevenfold, eightfold and 21%. Four more cases have no calculated rate. Nearly all the rates are of silanes and germanes, and none is of Mo, W, Ru, Rh or Ir, nor of an exchange between centres, a silylation, an addition to an oxo or a transfer of O.", "In 47 random cases with a rate, most of them small, a separate search from other random starts gave one over ten times higher in 1 (2%), by 300,000 times, and over ten times lower in 2.", "DFT refines only the potential's lowest saddle for a stage, unless that fails. ", "No site's model was checked against a measurement on a surface. So a small difference between two sites may be chance."], "molecules": {"RuO4": {"spin": "singlet", "charges_e": ["Ru +1.07"], "dipole_D": 0.0, "symmetry_number": 12}, "Si(OH)(OSiH3)3": {"spin": "singlet", "reacting_bonds": ["H–O 0.96 Å, order 0.93"], "dipole_D": 0.85, "symmetry_number": 1}, "RuO3(OSi(OSiH3)3)(OH)": {"spin": "singlet", "reacting_bonds": ["Ru–O 1.97 Å, order 0.71", "H–O 0.98 Å, order 0.93"], "charges_e": ["Ru +1.07"], "dipole_D": 0.4, "symmetry_number": 1}}, "the_parted_bond_in_the_product": "H–O 1.85 Å, order 0.02", "reaction_enthalpy_at_298_K_kJ_mol": {"ωB97M-V": 95.5, "PW6B95-D3(BJ)": 87.4, "PBE0-D3(BJ)": 93.4, "r²SCAN-D4": 80.6, "range": "14.9 kJ/mol, 17% of their mean size", "signs": "agree"}, "of_which_zero_point_kJ_mol": 8.1, "reaction_entropy_at_298_K_J_mol_K": -187.0, "ωB97M-V_reaction_free_energy_at_1_bar_kJ_mol": {"100 °C": 165.6, "200 °C": 184.7, "300 °C": 203.7, "400 °C": 222.5}, "paths": [{"whole_spin": "singlet", "tries": 176, "path": "The lowest found. A lower one may exist.", "stages": [{"saddle_between": "the reactants' complex and the product, by descents on the potential, whose saddle is like this one", "imaginary_mode_cm-1": "953i", "enthalpy_over_the_free_reactants_at_298_K_kJ_mol": {"ωB97M-V": 115.6, "PW6B95-D3(BJ)": 113.0, "PBE0-D3(BJ)": 107.8, "r²SCAN-D4": 95.0, "range": "20.6 kJ/mol, 19% of their mean size", "signs": "agree"}, "of_which_zero_point_kJ_mol": -5.2, "entropy_at_298_K_J_mol_K": -170.6, "parting": ["H–O 1.33 Å, order 0.29"], "forming": ["Ru–O 2.21 Å, order 0.49", "H–O 1.11 Å, order 0.64"], "charge_on_the_first_reactants_atoms_e": 0.19, "structure_Å": "Ru 0.00 0.00 0.00; O -0.33 0.86 1.37; O -1.32 -0.95 -0.24; O 0.22 1.44 -1.05; O 1.34 -0.89 0.36; O 0.44 -0.54 -2.10; H 0.44 0.78 -1.92; Si 1.39 -1.73 -2.65; O 1.15 -1.94 -4.25; Si -0.13 -1.67 -5.25; H 0.19 -2.29 -6.56; H -1.36 -2.28 -4.69; H -0.34 -0.21 -5.43; O 2.97 -1.39 -2.44; Si 4.29 -1.41 -3.41; H 4.46 -2.75 -4.03; H 5.47 -1.09 -2.58; H 4.15 -0.39 -4.49; O 1.01 -3.09 -1.85; Si 1.13 -4.69 -2.16; H 0.17 -5.08 -3.22; H 0.83 -5.43 -0.92; H 2.51 -5.02 -2.62"}]}], "rates": {"°C": [100, 200, 300, 400], "log10_rate_constant_cm3_per_molecule_and_s": {"ωB97M-V": [-31.4, -28.0, -25.8, -24.3], "PW6B95-D3(BJ)": [-31.0, -27.7, -25.6, -24.0], "PBE0-D3(BJ)": [-30.4, -27.2, -25.2, -23.7], "r²SCAN-D4": [-28.6, -25.8, -24.0, -22.7], "range": [2.8, 2.2, 1.8, 1.6]}, "ωB97M-V_log10_chance_per_collision": [-21.8, -18.5, -16.3, -14.8], "ωB97M-V_limited_at_300_°C_by": "a saddle", "ωB97M-V_tunnelling_factor_at_the_highest_saddle": [1.8, 1.4, 1.3, 1.2]}, "doubts": ["Some of these results are doubtful; see the notes after them."], "notes_on_the_results": {"doubts": ["In ωB97X-D3(BJ) RuO3(OSi(OSiH3)3)(OH) has a singlet form at least 107 kJ/mol lower, in which a new O–O bond has formed, so it may not last.", "RuO3(OSi(OSiH3)3)(OH) also has a triplet, whose energy over the closed shell in kJ/mol is -19 in ωB97M-V, -4 in PW6B95-D3(BJ), -3 in PBE0-D3(BJ), +39 in r²SCAN-D4. Exact exchange favours such states, and the functionals don't all clearly prefer it, so every method's values are for the closed shell."]}, "run_times": ["search over shapes, conformers and spins, with the learned potential OrbMol-v2, 3 runs (5 to 23 atoms): 20 to 240 s each on 4 vCPUs (AMD EPYC, Intel Xeon).", "ωB97X-D3(BJ) relaxations and vibrations, and single points in four functionals, in PySCF, 2 runs (5 atoms): 175 to 1,691 s each on 8 vCPUs (AMD EPYC).", "ωB97X-D3(BJ) relaxations and vibrations, and single points in four functionals, in PySCF (18 atoms): 841 s on 16 vCPUs (AMD EPYC).", "ωB97X-D3(BJ) relaxations and vibrations, and single points in four functionals, in PySCF, 3 runs (23 atoms): 6,750 to 8,171 s each on 32 vCPUs (AMD EPYC).", "search for a reaction's path, with the learned potential OrbMol-v2, 2 runs (23 atoms): 519 to 940 s each on 16 vCPUs (AMD EPYC).", "ωB97X-D3(BJ) saddle search and vibrations, and single points in four functionals, in PySCF (23 atoms): 2,655 s on 32 vCPUs (AMD EPYC)."]}